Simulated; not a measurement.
{"formula": "Ti2CBi", "space_group": "Pmmn", "property": "Bader charges", "method": {"name": "r²SCAN+rVV10, with Bader's analysis of the density", "program": "our DFT code", "known_error": "In our tests on over 100 crystals, our DFT code's and VASP's mean charges of an element differed by 0.01 e in the median, and by about 0.3 e at most, in perchlorates, where our DFT code's match a calculation with all the electrons."}, "notes": ["Sites are numbered by element in the order of the structure's list, and are given only where an element's atoms differ by 0.05 e or more.", "A Bader charge is not an oxidation state: in a salt it's usually smaller, and in an alloy it also counts how the atoms share the space.", "Our own script averages the atoms' charges, and gives any maximum of the density on a bond between two like atoms of a non-metal or metalloid to those atoms.", "Electrons between the atoms, as in an electride, count as an atom's unless the density has a maximum there.", "The values leave out spin–orbit coupling."], "caution": "The crystal's structure or ground state is in some doubt; see the notes after the results.", "structure": {"origin_choice": 2, "cell": {"a": 3.12, "b": 4.242, "c": 10.633}, "sites": [["Ti", "2a", 0.25, 0.25, 0.0589], ["Ti", "2a", 0.25, 0.25, 0.7904], ["C", "2b", 0.25, 0.75, 0.0773], ["Bi", "2a", 0.25, 0.25, 0.353]], "relaxed_in": "r²SCAN+rVV10", "starting_structure": "a guess, made by putting other elements into another crystal's structure, and relaxing or resizing it with learned potentials"}, "values": {"mean_charges_e": {"Ti": 1.43, "C": -2.09, "Bi": -0.76}, "charges_of_unlike_sites_e": {"Ti1": 1.49, "Ti2": 1.37}, "mean_basin_volumes_Å3": {"Ti": 10.7, "C": 13.3, "Bi": 35.7}}, "ground_state": {"method": "r²SCAN+rVV10", "program": "our DFT code", "energy_above_hull_meV_per_atom": 0, "magnetic_order": "none"}, "notes_on_the_results": {"notes": ["The remaining notes are on the crystal's structure and ground state.", "The crystal's relaxation moved far from the starting structure.", "The crystal's relaxation began in space group P2_1/m with 8 atoms in the primitive cell, and ended within 0.03 Å of the higher symmetry of space group Pmmn."]}, "run_times": {"this_property": ["Our DFT code, r²SCAN+rVV10 single point with Bader charges (8 atoms, 648 k-points): 13 s on 16 vCPUs (AMD EPYC)."]}}